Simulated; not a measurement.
{"formula": "AlIrBr6", "space_group": "C2", "property": "phonon spectrum", "method": {"name": "harmonic phonons by finite displacements in r²SCAN+rVV10", "program": "The DFT code for the forces and phonopy 4.13 for the dynamical matrices, with our own scripts for the force constants, their interpolation and the sums", "known_error": "In our tests of r²SCAN on insulators without moments, the highest optical frequency at Γ, without any longitudinal shift, was typically 1.3% from the measured one (91 crystals) and the entropy at 298 K 1.2% (62), with nine in ten within about 6 and 4%, but one soft polar mode was 30% too low. Those tests had phonopy's usual interpolation, and not this one, which hasn't been tested against measurement. It's least sure for the softest sound waves, which it can make too stiff or too soft, and so for the displacements, above all in layers, chains or molecules."}, "notes": ["The force constants are from frozen waves at 6 distinct wavevectors, on a superlattice that is at least 12 Å across.", "The LO–TO splitting is from Born charges and ε∞ found by perturbation theory with r²SCAN.", "The optical frequencies at Γ are without the shift of the longitudinal modes.", "The sums over the modes are given whether or not the crystal survives to each temperature, and leave out anharmonicity and thermal expansion.", "An instability between the calculated wavevectors could be missed, as could a weak one to a uniform strain.", "The Debye temperature is that of a Debye spectrum with the same mean frequency, and can lie far from the usual one, which rests on the sound waves.", "Wavevectors q are in the reciprocal axes of the conventional cell. After ≡ comes the shortest equivalent one.", "The values leave out spin–orbit coupling.", "The remaining notes are on the crystal's structure and ground state.", "In our tests on compounds of Rh, Ir, Pd, Pt or Au with oxygen or a halogen, the gap in r²SCAN+rVV10 was typically 30 to 50% narrower than HSE06's, which may itself be too wide."], "caution": "Some of these results are doubtful; see the notes after them.", "structure": {"cell": {"a": 6.329, "b": 10.954, "c": 6.439, "beta": 108.27}, "sites": [["Al", "2a", 0, 0, 0], ["Ir", "2a", 0, 0.3335, 0], ["Br", "4c", 0.2211, 0.1674, 0.2335], ["Br", "4c", 0.2494, 0.3424, 0.7687], ["Br", "4c", 0.2482, 0.4908, 0.2311]], "relaxed_in": "r²SCAN+rVV10", "starting_structure": "a guess, made by putting other elements into another crystal's structure, and relaxing or resizing it with learned potentials"}, "values": {"has_imaginary_modes": false, "highest_frequency_cm-1": 333, "optical_frequencies_at_gamma_cm-1": [78, 79, 86, 115, 117, 119, 120, 138, 140, 153, 153, 183, 194, 194, 211, 218, 219, 222, 296, 296, 303], "highest_longitudinal_frequency_at_gamma_cm-1": 333, "frequencies_at_zone_boundary_cm-1": {"q = (0, 0, 1/2)": [19, 19, 40, 78, 79, 87, 112, 117, 118, 122, 138, 140, 153, 154, 181, 193, 193, 209, 218, 219, 222, 296, 296, 315], "q = (1, 0, 0) ≡ (0, 1, 0)": [34, 51, 57, 78, 83, 90, 95, 105, 112, 116, 135, 144, 145, 154, 183, 194, 195, 210, 217, 226, 226, 296, 302, 331], "q = (1/2, 1/2, 0)": [38, 51, 57, 80, 84, 91, 99, 102, 111, 118, 133, 146, 147, 151, 183, 195, 196, 210, 216, 225, 226, 296, 298, 328], "q = (1/2, 1/2, 1/2)": [40, 52, 56, 76, 83, 93, 96, 100, 111, 117, 132, 144, 146, 154, 183, 194, 197, 210, 218, 223, 226, 301, 302, 318], "q = (1, 0, 1/2) ≡ (0, 1, 1/2)": [45, 51, 57, 78, 84, 93, 99, 99, 110, 118, 130, 145, 147, 151, 182, 195, 198, 210, 217, 222, 226, 296, 305, 313]}, "dispersion_cm-1": {"(ζ, 0, 0)": {"ζ = 0": [0, 0, 0, 78, 79, 86, 115, 117, 119, 120, 140, 140, 153, 154, 183, 194, 194, 211, 219, 221, 224, 297, 303, 331], "ζ = 1/4*": [20, 30, 46, 79, 81, 86, 101, 107, 122, 129, 136, 139, 149, 152, 183, 194, 195, 210, 217, 223, 225, 296, 300, 330], "ζ = 1/2*": [41, 54, 68, 72, 78, 91, 96, 103, 110, 126, 134, 142, 147, 151, 182, 195, 196, 209, 218, 223, 226, 298, 301, 324], "ζ = 3/4*": [48, 55, 66, 72, 78, 84, 96, 105, 108, 126, 135, 140, 147, 152, 183, 195, 195, 209, 220, 223, 226, 297, 310, 319], "ζ = 1": [34, 51, 57, 78, 83, 90, 95, 105, 112, 116, 135, 144, 145, 154, 183, 194, 195, 210, 217, 226, 226, 296, 302, 331]}, "(0, ζ, 0)": {"ζ = 0": [0, 0, 0, 78, 80, 86, 115, 117, 119, 120, 138, 142, 153, 154, 183, 194, 194, 211, 218, 222, 224, 296, 303, 333], "ζ = 1/4*": [10, 17, 28, 78, 80, 86, 107, 112, 122, 127, 137, 140, 151, 153, 183, 193, 194, 211, 218, 223, 224, 297, 302, 332], "ζ = 1/2*": [21, 31, 53, 77, 80, 86, 97, 107, 124, 127, 136, 139, 148, 153, 183, 194, 194, 210, 217, 225, 225, 297, 301, 332], "ζ = 3/4*": [31, 41, 68, 72, 81, 88, 95, 104, 118, 120, 135, 143, 146, 154, 183, 194, 195, 210, 217, 226, 226, 297, 301, 331], "ζ = 1": [34, 51, 57, 78, 83, 90, 95, 105, 112, 116, 135, 144, 145, 154, 183, 194, 195, 210, 217, 226, 226, 296, 302, 331]}, "(0, 0, ζ)": {"ζ = 0": [0, 0, 0, 78, 79, 86, 115, 117, 119, 121, 138, 140, 153, 153, 183, 194, 194, 211, 218, 219, 222, 296, 297, 315], "ζ = 1/8*": [8, 9, 15, 78, 79, 87, 114, 117, 118, 121, 138, 140, 153, 153, 183, 193, 194, 210, 218, 219, 222, 296, 296, 315], "ζ = 1/4*": [15, 15, 28, 78, 78, 87, 113, 117, 118, 122, 139, 139, 153, 153, 182, 193, 193, 210, 219, 219, 222, 296, 296, 315], "ζ = 3/8*": [18, 18, 37, 78, 79, 87, 112, 117, 118, 122, 138, 139, 153, 154, 181, 193, 193, 209, 218, 219, 222, 296, 296, 315], "ζ = 1/2": [19, 19, 40, 78, 79, 87, 112, 117, 118, 122, 138, 140, 153, 154, 181, 193, 193, 209, 218, 219, 222, 296, 296, 315]}}, "density_of_states": {"bin_width_cm-1": 20, "percent_of_modes": [0, 4, 6, 9, 10, 8, 10, 11, 0, 12, 8, 8, 0, 0, 4, 7, 2]}, "mean_frequency_cm-1": 157, "mean_frequency_by_element_cm-1": {"Al": 279, "Ir": 151, "Br": 138}, "debye_temperature_of_the_mean_frequency_K": 301, "widest_gap_cm-1": 68, "branch_groups": [{"branches": 14, "range_cm-1": [0, 154], "kinetic_energy_percent": {"Br": 86, "Ir": 11}}, {"branches": 1, "range_cm-1": [181, 184], "kinetic_energy_percent": {"Br": 100}}, {"branches": 2, "range_cm-1": [193, 198], "kinetic_energy_percent": {"Br": 99}}, {"branches": 4, "range_cm-1": [209, 227], "kinetic_energy_percent": {"Br": 63, "Ir": 36}}, {"branches": 3, "range_cm-1": [295, 333], "kinetic_energy_percent": {"Al": 84, "Br": 14}}], "zero_point_energy_meV_per_atom": 29.2, "vibrational_free_energy_meV_per_atom": {"50 K": 28, "100 K": 23, "200 K": 2, "298 K": -31, "600 K": -174, "1000 K": -424}, "vibrational_entropy_J_per_K_mol_atoms": {"50 K": 5.0, "100 K": 13.7, "200 K": 27.3, "298 K": 36.4, "600 K": 53.3, "1000 K": 66.0}, "isochoric_heat_capacity_J_per_K_mol_atoms": {"50 K": 8.5, "100 K": 16.5, "200 K": 22.0, "298 K": 23.5, "600 K": 24.6, "1000 K": 24.8}, "isochoric_specific_heat_at_298_K_J_per_g_K": 0.27, "mean_on_site_force_constant_N_per_m": {"Al": 131, "Ir": 328, "Br": 107}, "rms_displacement_along_one_axis_at_298_K_Å": {"Al": 0.107, "Ir": 0.092, "Br": 0.115}, "rms_displacement_along_one_axis_at_0_K_Å": {"Al": 0.053, "Ir": 0.031, "Br": 0.045}, "rms_displacement_by_axis_at_298_K_Å": {"Al": {"a": 0.099, "b": 0.099, "c": 0.118}, "Ir": {"a": 0.086, "b": 0.085, "c": 0.103}, "Br": {"a": 0.111, "b": 0.11, "c": 0.122}}}, "ground_state": {"method": "r²SCAN+rVV10", "program": "dft", "energy_above_hull_meV_per_atom": 0, "magnetic_order": "none"}, "notes_on_the_results": {"notes": ["For the interpolation, each force constant, apart from the dipoles' part, which is summed by Ewald's method, is shared among its pair's periodic images, with weights that fall as the seventh power of their distance, and the shares are then adjusted to meet Born and Huang's conditions of rotational invariance and zero stress. That leaves the modes at the superlattice's own wavevectors as they were calculated.", "The zone's boundary is listed only where a wave doubles the cell. The softest mode there has 68% of its kinetic energy on Br and 28% on Ir, and moves the atoms mostly along b.", "The displacements are rough, since they rest on long waves that slide layers, chains or molecules past one another.", "The dispersion's lines are in the reciprocal axes of the conventional cell, and run from Γ up to the wave that doubles the primitive cell. A point with * is interpolated, which is least sure for the lowest branches, and can make a real mode imaginary, or an imaginary one real. At ζ = 0 the longitudinal modes have their shift for that direction."]}, "run_times": {"this_property": ["r²SCAN+rVV10 single point (8 atoms, 128 k-points): 31 s on 4 vCPUs (Intel Xeon).", "r²SCAN+rVV10 single point, 115 runs: from 6 s (8 atoms, 128 k-points) to 29 s (16 atoms, 64 k-points) on 16 vCPUs (Intel Xeon), summing to 28 min.", "r²SCAN DFPT permittivity and Born charges with their ground state (8 atoms, 84 k-points, further k-points of its own for the field's response): 16 s on 16 vCPUs (Intel Xeon).", "phonopy, phonon spectrum and thermal properties from given force constants (8 atoms): 2 s on 4 vCPUs (AMD EPYC).", "phonopy, phonon spectrum and thermal properties from given force constants (8 atoms): 11 s on 1 vCPU (Intel Xeon).", "phonopy, phonon density of states from given force constants (8 atoms): 4 s on 1 vCPU (Intel Xeon).", "phonopy, phonon dispersion from given force constants (8 atoms): 1 s on 1 vCPU (Intel Xeon).", "Together these used 7.6 vCPU-hours."]}}